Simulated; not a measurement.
{"property": "ideal biaxial strength", "host": "BAs", "host_structure": "zinc-blende", "load": "biaxial tension in (1 1 1)", "series": ["Ideal strengths of zinc-blende BAs", "The ideal strength of zinc-blende crystals in biaxial tension in (1 1 1)"], "definition": "The crystal is stretched equally along x and y, in (1 1 1), as in a strained film. It is free along the normal, and its atoms relax. The stress is the mean of xx and yy. The x axis is along [1 -1 0]. The ideal strength is the first peak of the true stress against the engineering strain, along a path that keeps the cell's periodicity and the symmetry that the load leaves. It is an upper bound for a crystal with no defects, and real ones usually fail far below it.", "method": "r²SCAN, PBEsol and RPBE each relaxed the crystal and followed its own path, in VASP 6.6.1 (a patched build), in a cell of 2 atoms with 10,648 k-points and Gaussian smearing of 0.1 eV. All values are from plane waves to 600 eV and the PAW datasets B_GW and As_d. Stresses were corrected for the basis's Pulay stress. An optimiser of ours relaxed whatever the load's symmetry leaves free, until what was left should change the stress by about 1% or 0.02 GPa, though a point, even the peak, can be some 6% high where the crystal is about to give way. The highest point was then nudged, within that symmetry, and relaxed again more tightly. A fall of under 2% or 0.03 GPa isn't counted as a peak. The peak is the highest calculated point, so its strain can be off by half a step, and its stress can be about 2% low. HSE06 is a single point at r²SCAN's peak, on 216 k-points. Its stress is the slope of its energy along that path, with r²SCAN's change to the finer mesh added, so it only estimates its own peak. The runs had no spin, and at the highest stress a start from parallel moments found no lower state. r²SCAN's path was tested near its highest stress, and further back if it was unstable there. The test took the phonons by finite displacements (Phonopy), at the 16 wavevectors of a supercell of 32 atoms with 108 k-points, and long waves in every direction from the elastic constants under that stress. It misses instabilities at other wavevectors, and any that has healed by that strain. Wavevectors are in the conventional cell's reciprocal vectors. Gaps are those on the k-mesh. There is no spin–orbit coupling, zero-point motion or temperature.", "known_errors": "Values of this sort haven't been checked against measurements. In a sample of cases, a finer k-mesh with less smearing moved most peaks by under 1%, but several metals' by up to 7%. Where a curve pauses, the mesh can also decide whether that pause counts as the first peak, and so change the value severalfold. Single points in a second code, our DFT code, on the same structures gave most peak stresses within 2%, and all over 1 GPa within 6%. Where PBEsol's peak was estimated in the same way as HSE06's, as a test, it missed that functional's own by 1% at the median, but by over 10% in a few cases.", "peak_stress_GPa": {"r2SCAN": 27.8, "PBEsol": 28.0, "RPBE": 24.2, "HSE06": 29.8}, "agreement": "The methods span 5.6 GPa, or 20% of their mean size.", "strain_at_the_peak_percent": {"r2SCAN": 18.0, "PBEsol": 20.0, "RPBE": 18.0}, "how_the_path_ends": {"r2SCAN, PBEsol and RPBE": "The stress passes through a smooth peak."}, "earlier_instability": "In r²SCAN no tested phonon or long wave is clearly unstable at a strain of 16.0%, where the stress is 99% of its highest.", "peak_stress_over_modulus_under_this_load_r2SCAN": 0.074, "unstrained_crystal": {"space_group": "F-43m (216)", "conventional_cell_to_which_the_indices_refer": {"r2SCAN": {"a_ang": 4.786}, "PBEsol": {"a_ang": 4.767}, "RPBE": {"a_ang": 4.839}}, "modulus_under_this_load_from_the_elastic_constants_r2SCAN_GPa": 377, "the_same_from_a_parabola_through_the_path's_first_three_points_r2SCAN_GPa": 377, "structure_r2SCAN": {"cell_ang": [[-1.692, -0.977, 2.763], [1.692, -0.977, 2.763], [0.0, 1.954, 2.763]], "atoms_ang": ["B 0.000 0.000 0.000", "As 0.000 0.000 2.072"]}}, "path_r2SCAN": {"columns": ["strain_percent", "stress_GPa", "energy_meV_per_atom", "volume_change_percent", "strain_along_z_percent", "the_B–As_bond_that_stretches_most_ang", "gap_eV"], "rows": ["0.0 | 0.0 | 0.0 | 0.0 | 0.0 | 2.072 | 1.37", "0.8 | 2.91 | 2.1 | 1.4 | -0.2 | 2.085 | 1.33", "2.0 | 6.85 | 12.3 | 3.6 | -0.4 | 2.105 | 1.28", "4.0 | 12.5 | 46.6 | 7.4 | -0.7 | 2.139 | 1.22", "6.0 | 17.0 | 99.4 | 11.2 | -1.1 | 2.174 | 1.16", "8.0 | 20.6 | 167.7 | 15.0 | -1.4 | 2.209 | 0.96", "10.0 | 23.2 | 248.4 | 19.0 | -1.7 | 2.245 | 0.67", "12.0 | 25.2 | 339.1 | 23.0 | -1.9 | 2.281 | 0.44", "14.0 | 26.6 | 437.5 | 27.1 | -2.2 | 2.317 | 0.17", "16.0 | 27.4 | 541.6 | 31.3 | -2.4 | 2.354 | 0.0", "18.0 | 27.8 | 649.4 | 35.5 | -2.7 | 2.391 | 0.0", "20.0 | 27.8 | 759.4 | 39.7 | -3.0 | 2.427 | 0.0", "22.0 | 27.5 | 870.2 | 43.9 | -3.3 | 2.464 | 0.0", "24.0 | 26.9 | 980.7 | 48.2 | -3.6 | 2.501 | 0.0"]}, "tests_of_stability_r2SCAN": {"columns": ["strain_percent", "lowest_phonon", "stiffness_of_the_softest_long_wave_GPa"], "rows": ["16.0 | 4.02 THz at q = (0, 0.5, -0.5) | 35.1"]}, "path_PBEsol_strain_percent_and_stress_GPa": "0.0 0.01; 0.8 2.87; 2.0 6.78; 4.0 12.4; 6.0 16.9; 8.0 20.5; 10.0 23.2; 12.0 25.3; 14.0 26.7; 16.0 27.5; 18.0 27.9; 20.0 28.0; 22.0 27.7; 24.0 27.2", "path_RPBE_strain_percent_and_stress_GPa": "0.0 -0.01; 0.8 2.59; 2.0 6.11; 4.0 11.1; 6.0 15.1; 8.0 18.2; 10.0 20.6; 12.0 22.2; 14.0 23.4; 16.0 24.0; 18.0 24.2; 20.0 24.1; 22.0 23.8; 24.0 23.2", "at_the_highest_stress_r2SCAN": {"space_group": "R3m (160)", "stresses_xx_yy_zz_yz_xz_xy_GPa_tension_positive": [27.8, 27.8, -0.01, 0.0, 0.0, 0.0], "bonds_in_the_cell_with_their_lengths_unstrained_and_here_ang": ["3 B–As: 2.07 to 2.39", "1 B–As: 2.07 to 2.06"], "structure": {"cell_ang": [[-1.997, -1.153, 2.688], [1.997, -1.153, 2.688], [0.0, 2.306, 2.688]], "atoms_ang": ["B 0.000 0.000 -0.020", "As 0.000 0.000 2.036"]}}, "gaps_there_on_HSE06's_mesh_eV": {"HSE06": 0.06, "r2SCAN": 0.0}, "run_times": ["r²SCAN relaxation of the crystal, in VASP (2 atoms): 215 s on 16 vCPUs (AMD EPYC).", "r²SCAN relaxations along the path, in VASP (2 atoms): 1,346 s on 16 vCPUs (AMD EPYC).", "r²SCAN single point at the peak, and a trial of moments, in VASP (2 atoms): 311 s on 16 vCPUs (AMD EPYC).", "HSE06 single point at the peak, in VASP (2 atoms): 172 s on 32 vCPUs (Intel Xeon).", "r²SCAN single point at the peak, in VASP (2 atoms): 10 s on 16 vCPUs (AMD EPYC).", "r²SCAN phonons and stiffness of the unstrained crystal, in VASP (32 atoms): 1,911 s on 32 vCPUs (AMD EPYC).", "r²SCAN phonons and stiffness of the strained crystal, in VASP (32 atoms): 4,247 s on 32 vCPUs (AMD EPYC).", "PBEsol relaxation of the crystal, in VASP (2 atoms): 19 s on 16 vCPUs (Intel Xeon).", "PBEsol relaxations along the path, in VASP (2 atoms): 312 s on 16 vCPUs (AMD EPYC).", "RPBE relaxation of the crystal, in VASP (2 atoms): 25 s on 16 vCPUs (AMD EPYC).", "RPBE relaxations along the path, in VASP (2 atoms): 388 s on 16 vCPUs (AMD EPYC)."]}